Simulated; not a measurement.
{"material": "Pmn2₁ AgCu₂PS₄(010) on Fm-3m CaTe(100)", "family": "junctions of semiconductors and insulators", "design": {"substrate": "CaTe", "film": "AgCu2PS4", "fit": 1}, "method": "One abrupt interface between two stoichiometric slabs in vacuum, at 0 K, with the film strained to the substrate. Indices are on the axes of each space group's standard setting. Each crystal was relaxed beforehand in r²SCAN+rVV10 in VASP. The learned potential PET-MAD ranked its faces and endings, and with D3 chose the arrangement, and but for magnetic metals and some other magnets set the film's thinning and inner displacements and each slab's far face, which DFT holds as they are. r²SCAN+rVV10 in our DFT code (PAW, 480 eV, dipole correction) relaxed up to 6 Å on each side of the interface, and the same atoms of each slab alone, for up to three pairs of endings. The values are those of the pair with the highest work of separation less the cost of its two cuts, which is the potential's less what the bare slabs gain in DFT. Band edges are those of the unstrained bulk crystals in HSE06, plus any spin–orbit shift from r²SCAN in VASP, lined up by the atoms' potentials in each slab's middle, and followed to the interface along any field there.", "check_against_measurements": {"summary": "The valence offsets were compared with published measurements on 103 pairs, whatever face was measured, and the conduction offsets on 40, many of them derived from measured gaps. They were 0.91 and 0.93 eV off (root mean square). Half of the valence offsets were within 0.38 eV, but 19 missed by over 1 eV, and the worst by 3.9 eV. Sorted afterwards, those with a face that is said to be made neutral by a partly filled plane, or with a warning of a field, did no better than predicting no change, and those with a gap of over 6 eV were about 1.2 eV off. The work and the dipole are unchecked. About a fifth of the library was added after this comparison: most of its magnets, ordered alloys and semimetals, every crystal of over 24 atoms, and those with Pr, Nd or a noble gas.", "properties": {"valence offset": {"bar": "missed, with a mean error in a change of 0.92 eV, against a bar of 0.35 and 1.76 for predicting no change", "least_change_taken_as_resolved": "0.95 eV"}, "conduction offset": {"bar": "missed, with a mean error in a change of 0.70 eV, against a bar of 0.35 and 1.42 for predicting no change", "least_change_taken_as_resolved": "0.95 eV"}}}, "known_limit": "Our DFT code often warns that a k-mesh, which is shifted off Γ, lacks the crystal's symmetry. For 107 bulk crystals with that warning, the HSE06 gaps were within 0.1 eV of VASP's. Its effect on the slabs is untested.", "warnings": ["Nothing tests how far the two crystals would react in time, or whether this interface could be grown. Other faces, endings or oxygen contents can give very different values."], "substrate": {"formula": "CaTe", "space_group": "Fm-3m", "lattice_lengths_A": [6.36, 6.36, 6.36], "face": "(100)", "cells_in_the_ending": 1, "outer_planes_before_relaxing": "CaTe, CaTe at 3.2 Å", "on_the_relaxed_bare_face": "each element's outermost atom lies at a depth of 0.0 Å for Te and 0.2 Å for Ca", "hse06_gap_eV": 2.02, "r2scan_rvv10_gap_without_spin_orbit_coupling_eV": 1.9, "spin_orbit_coupling_included": true, "bare_ionisation_energy_eV": 4.66, "bare_electron_affinity_eV": 2.64}, "film": {"formula": "AgCu2PS4", "space_group": "Pmn2_1", "lattice_lengths_A": [7.581, 6.244, 6.148], "face": "(010)", "cells_in_the_ending": 1, "outer_planes_before_relaxing": "Cu₂S₂, PS at 0.8 Å, AgS at 1.2 Å, AgS at 3.0 Å", "on_the_relaxed_bare_face": "each element's outermost atom lies at a depth of 0.0 Å for S, 0.7 Å for Cu, 0.9 Å for P and 1.2 Å for Ag", "note": "The lattice lengths are the unstrained crystal's, and the bare levels the strained film's.", "hse06_gap_eV": 2.49, "r2scan_rvv10_gap_without_spin_orbit_coupling_eV": 1.58, "spin_orbit_coupling_included": true, "bare_ionisation_energy_eV": 5.94, "bare_electron_affinity_eV": 3.45}, "fit": "3 cells of AgCu₂PS₄(010) on 7 of CaTe(100), with [10-1] along [01-3], in 141.6 Å² and 228 atoms; the film is strained by +3.0% and −1.8% in the plane and −0.4% along its normal", "values": {"valence_offset_eV": -0.83, "conduction_offset_eV": -0.36, "work_of_separation_J_per_m2": 0.37, "shortest_distance_across_A": 2.63, "interface_dipole_eV": 0.45, "alignment": "staggered (type II), with the lower conduction edge in AgCu₂PS₄ and the higher valence edge in CaTe"}, "standard_errors": {}, "definitions": {"valence_offset_eV": "The film's valence edge less the substrate's.", "conduction_offset_eV": "The film's conduction edge less the substrate's.", "work_of_separation_J_per_m2": "The energy to part the interface into two relaxed slabs, with the film still strained.", "shortest_distance_across_A": "The shortest distance between an atom of the substrate and one of the film.", "interface_dipole_eV": "How far joining raises the film's levels against the substrate's, from where a common vacuum level puts them."}, "search": ["the learned potential PET-MAD, with D3's dispersion, relaxed 32 placings, and has a work of separation of 0.44 J/m² for this one", "CaTe ends, before relaxing and in one cell of its face, in CaTe, CaTe at 3.2 Å", "AgCu₂PS₄ ends, before relaxing and in one cell of its face, in Cu₂S₂, PS at 0.8 Å, AgS at 1.2 Å, AgS at 3.0 Å"], "other_endings": [], "bonding": "shortest distance across 2.63 Å (Cu–Te, the film's atom first); contacts within 1.17 times their covalent radii and 0.7 Å of both atoms' shortest: Cu–Te 2.1 per nm² at 2.63–2.65 Å, S–Ca 3.5 per nm² at 2.99–3.21 Å, Cu–Ca 0.7 per nm² at 3.55 Å", "structure": {"cell_A": [[4.497, 8.994, 0.0], [-13.491, 4.497, 0.0], [0.0, 0.0, 50.4]], "symbols": "Ca Te Ca Te Ca Te Ca Te Ca Te Ca Te Ca Te Ca Te Ca Te Ca Te Ca Te Ca Te Ca Te Ca Te Ca Te Ca Te Ca Te Ca Te Ca Te Ca Te Ca Te Ca Te Ca Te Ca Te Ca Te Ca Te Ca Te Ca Te Ca Te Ca Te Ca Te Ca Te Ca Te Ca Te Ca Te Ca Te Ca Te Ca Te Ca Te Ca Te Ca Te Ca Te S S Cu Cu S P Ag S S Ag P S Cu Cu S S S S Cu Cu S P Ag S S Ag P S Cu Cu S S S S Cu Cu S P Ag S S Ag P S Cu Cu S S S S Cu Cu S P Ag S S Ag P S Cu Cu S S S S Cu Cu S P Ag S S Ag P S Cu Cu S S S S Cu Cu S P Ag S S Ag P S Cu Cu S S S S Cu Cu S P Ag S S Ag P S Cu Cu S S S S Cu Cu S P Ag S S Ag P S Cu Cu S S S S Cu Cu S P Ag S S Ag P S Cu Cu S S", "substrate_atoms": 84, "positions_from_the_learned_potential_A": [[-6.74, 6.74, 7.72], [-8.99, 4.5, 7.55], [-8.99, 4.5, 10.76], [-6.74, 6.75, 10.81], [-6.75, 6.75, 13.96], [-8.99, 4.5, 13.96], [-8.99, 4.5, 17.14], [-6.75, 6.75, 17.14], [-6.76, 6.75, 20.4], [-9.0, 4.47, 20.44], [-9.05, 4.52, 23.78], [-6.75, 6.82, 23.61], [-6.74, 11.24, 7.72], [-8.99, 8.99, 7.55], [-8.99, 9.0, 10.76], [-6.74, 11.24, 10.81], [-6.75, 11.24, 13.96], [-8.99, 8.99, 13.96], [-8.99, 8.99, 17.14], [-6.75, 11.24, 17.14], [-6.77, 11.22, 20.4], [-9.0, 8.97, 20.31], [-9.16, 9.0, 23.51], [-6.8, 11.1, 23.65], [-2.24, 6.74, 7.72], [-4.49, 4.5, 7.55], [-4.49, 4.5, 10.76], [-2.25, 6.75, 10.81], [-2.25, 6.75, 13.96], [-4.5, 4.5, 13.96], [-4.5, 4.5, 17.14], [-2.25, 6.75, 17.14], [-2.24, 6.76, 20.25], [-4.52, 4.53, 20.35], [-4.35, 4.57, 23.63], [-2.14, 6.8, 23.27], [-6.74, 2.25, 7.72], [-4.49, 8.99, 7.55], [-4.49, 9.0, 10.76], [-6.74, 2.25, 10.81], [-2.25, 11.24, 13.96], [-4.5, 8.99, 13.96], [-4.5, 8.99, 17.14], [-2.25, 11.24, 17.14], [-6.73, 2.28, 20.39], [-4.5, 9.02, 20.38], [-4.39, 8.92, 23.62], [-6.57, 2.24, 23.65], [-11.24, 6.74, 7.72], [-13.49, 4.5, 7.55], [-13.48, 4.5, 10.76], [-11.24, 6.75, 10.81], [-11.24, 6.75, 13.96], [0.0, 0.0, 13.96], [0.0, 0.0, 17.14], [-11.24, 6.75, 17.14], [-11.26, 6.72, 20.36], [-8.98, 13.47, 20.31], [4.41, 8.93, 23.54], [-11.38, 6.74, 23.48], [2.25, 6.74, 7.72], [0.0, 4.5, 7.55], [0.01, 4.5, 10.76], [2.25, 6.75, 10.81], [2.25, 6.75, 13.96], [0.0, 4.5, 13.96], [0.0, 4.5, 17.14], [2.25, 6.75, 17.14], [2.24, 6.75, 20.21], [-0.01, 4.49, 20.22], [-0.02, 4.54, 23.34], [2.21, 6.72, 23.19], [-2.24, 2.25, 7.72], [0.0, 8.99, 7.55], [0.01, 9.0, 10.76], [-2.25, 2.25, 10.81], [-2.25, 2.25, 13.96], [0.0, 8.99, 13.96], [0.0, 8.99, 17.14], [-2.25, 2.25, 17.14], [-2.24, 2.25, 20.31], [-0.01, 9.04, 20.27], [0.14, 8.95, 23.45], [-2.2, 2.27, 23.4], [-0.34, 8.88, 42.83], [-5.62, 3.16, 42.85], [1.72, 9.31, 42.06], [-3.64, 3.83, 42.08], [-1.99, 2.35, 42.35], [-1.47, 10.34, 41.95], [-8.24, 12.66, 41.62], [2.82, 7.44, 41.49], [-1.01, 10.44, 39.89], [-3.04, 2.13, 39.89], [2.26, 7.33, 39.48], [0.26, 6.82, 39.27], [0.32, 0.99, 38.75], [-0.35, 4.69, 38.73], [2.67, 9.18, 38.61], [-2.62, 4.35, 38.58], [-0.39, 8.86, 36.59], [-5.58, 3.15, 36.57], [1.88, 9.2, 36.47], [-3.43, 3.98, 36.46], [-2.03, 2.32, 35.85], [-1.52, 10.32, 35.66], [-8.33, 12.6, 35.45], [2.74, 7.44, 35.32], [-1.01, 10.44, 33.65], [-3.08, 2.11, 33.53], [2.22, 7.33, 33.32], [0.21, 6.82, 33.12], [0.31, 0.98, 32.51], [-0.37, 4.7, 32.5], [2.66, 9.15, 32.41], [-2.64, 4.37, 32.38], [-0.41, 8.83, 30.35], [-5.59, 3.16, 30.34], [1.85, 9.22, 30.28], [-3.46, 3.94, 30.28], [-2.04, 2.31, 29.6], [-1.51, 10.33, 29.44], [-8.48, 12.65, 29.29], [2.61, 7.4, 29.11], [-0.98, 10.4, 27.41], [-3.07, 2.09, 27.25], [2.33, 7.23, 27.05], [0.29, 6.81, 26.5], [0.12, 0.84, 26.91], [-0.59, 4.82, 26.84], [2.69, 9.06, 26.12], [-2.69, 4.43, 26.18], [-6.34, 7.38, 42.83], [-7.12, 10.66, 42.85], [-4.28, 7.81, 42.06], [-5.14, 11.32, 42.08], [-3.48, 9.85, 42.35], [-7.47, 8.85, 41.95], [-0.74, 6.67, 41.62], [-3.18, 5.94, 41.49], [-7.0, 8.94, 39.89], [-4.54, 9.62, 39.89], [-3.74, 5.83, 39.48], [-5.74, 5.32, 39.27], [-1.18, 8.49, 38.75], [-6.35, 3.19, 38.73], [-3.33, 7.68, 38.61], [-4.12, 11.84, 38.58], [-6.39, 7.36, 36.59], [-7.08, 10.65, 36.57], [-4.12, 7.7, 36.47], [-4.93, 11.48, 36.46], [-3.53, 9.81, 35.85], [-7.52, 8.82, 35.66], [-0.83, 6.6, 35.45], [-3.26, 5.94, 35.32], [-7.01, 8.94, 33.65], [-4.58, 9.6, 33.53], [-3.77, 5.83, 33.32], [-5.78, 5.32, 33.12], [-1.18, 8.48, 32.51], [-6.37, 3.21, 32.5], [-3.33, 7.65, 32.41], [-4.14, 11.86, 32.38], [-6.39, 7.39, 30.35], [-7.14, 10.66, 30.3], [-4.13, 7.69, 30.28], [-4.99, 11.4, 30.27], [-3.5, 9.8, 29.7], [-7.52, 8.82, 29.38], [-0.78, 6.62, 29.01], [-3.24, 5.92, 29.18], [-7.0, 8.87, 27.33], [-4.7, 9.81, 27.47], [-3.81, 5.85, 27.19], [-5.76, 5.19, 26.9], [-1.36, 8.25, 26.87], [-6.38, 3.11, 26.15], [-3.49, 7.74, 26.4], [-8.67, 2.95, 26.27], [-12.33, 5.88, 42.83], [0.38, 4.66, 42.85], [-10.28, 6.31, 42.06], [2.35, 5.32, 42.08], [-9.48, 8.35, 42.35], [0.03, 2.85, 41.95], [-6.74, 5.17, 41.62], [-9.17, 4.44, 41.49], [0.49, 2.95, 39.89], [-10.53, 8.12, 39.89], [-9.73, 4.33, 39.48], [-7.24, 12.82, 39.27], [-7.18, 6.99, 38.75], [-7.85, 10.69, 38.73], [-9.32, 6.18, 38.61], [-10.11, 10.35, 38.58], [-12.38, 5.86, 36.59], [0.42, 4.65, 36.57], [-10.12, 6.2, 36.47], [2.57, 5.48, 36.46], [-9.53, 8.32, 35.85], [-0.02, 2.83, 35.66], [-6.83, 5.1, 35.45], [-9.25, 4.44, 35.32], [0.49, 2.94, 33.65], [-10.58, 8.1, 33.53], [-9.77, 4.33, 33.32], [-7.28, 12.81, 33.12], [-7.18, 6.98, 32.51], [-7.87, 10.7, 32.5], [-9.33, 6.15, 32.41], [-10.14, 10.36, 32.38], [-12.4, 5.9, 30.4], [0.37, 4.7, 30.34], [-10.15, 6.23, 30.29], [2.54, 5.46, 30.27], [-9.51, 8.32, 29.68], [-0.05, 2.86, 29.47], [-6.85, 5.15, 29.25], [-9.26, 4.43, 29.28], [0.5, 2.96, 27.45], [-10.57, 8.03, 27.39], [-9.76, 4.36, 27.28], [-7.27, 12.81, 27.0], [-7.17, 6.86, 26.26], [-7.69, 10.73, 26.12], [-9.33, 6.1, 26.31], [-9.93, 10.25, 26.36]], "relaxed_positions_A": [[-6.74, 6.74, 7.72], [-8.99, 4.5, 7.55], [-8.99, 4.5, 10.76], [-6.74, 6.75, 10.81], [-6.75, 6.75, 13.96], [-8.99, 4.5, 13.96], [-8.99, 4.5, 17.14], [-6.75, 6.75, 17.14], [-6.76, 6.75, 20.37], [-9.0, 4.47, 20.46], [-9.04, 4.53, 23.77], [-6.74, 6.82, 23.64], [-6.74, 11.24, 7.72], [-8.99, 8.99, 7.55], [-8.99, 9.0, 10.76], [-6.74, 11.24, 10.81], [-6.75, 11.24, 13.96], [-8.99, 8.99, 13.96], [-8.99, 8.99, 17.14], [-6.75, 11.24, 17.14], [-6.76, 11.22, 20.37], [-8.99, 8.97, 20.31], [-9.14, 9.0, 23.45], [-6.79, 11.1, 23.67], [-2.24, 6.74, 7.72], [-4.49, 4.5, 7.55], [-4.49, 4.5, 10.76], [-2.25, 6.75, 10.81], [-2.25, 6.75, 13.96], [-4.5, 4.5, 13.96], [-4.5, 4.5, 17.14], [-2.25, 6.75, 17.14], [-2.24, 6.76, 20.25], [-4.51, 4.52, 20.36], [-4.33, 4.56, 23.57], [-2.11, 6.79, 23.28], [-6.74, 2.25, 7.72], [-4.49, 8.99, 7.55], [-4.49, 9.0, 10.76], [-6.74, 2.25, 10.81], [-2.25, 11.24, 13.96], [-4.5, 8.99, 13.96], [-4.5, 8.99, 17.14], [-2.25, 11.24, 17.14], [-6.73, 2.28, 20.36], [-4.5, 9.02, 20.38], [-4.37, 8.91, 23.58], [-6.55, 2.23, 23.7], [-11.24, 6.74, 7.72], [-13.49, 4.5, 7.55], [-13.48, 4.5, 10.76], [-11.24, 6.75, 10.81], [-11.24, 6.75, 13.96], [0.0, 0.0, 13.96], [0.0, 0.0, 17.14], [-11.24, 6.75, 17.14], [-11.25, 6.72, 20.34], [-8.98, 13.47, 20.3], [4.42, 8.93, 23.47], [-11.37, 6.75, 23.51], [2.25, 6.74, 7.72], [0.0, 4.5, 7.55], [0.01, 4.5, 10.76], [2.25, 6.75, 10.81], [2.25, 6.75, 13.96], [0.0, 4.5, 13.96], [0.0, 4.5, 17.14], [2.25, 6.75, 17.14], [2.24, 6.75, 20.21], [0.0, 4.48, 20.21], [0.01, 4.53, 23.28], [2.21, 6.72, 23.21], [-2.24, 2.25, 7.72], [0.0, 8.99, 7.55], [0.01, 9.0, 10.76], [-2.25, 2.25, 10.81], [-2.25, 2.25, 13.96], [0.0, 8.99, 13.96], [0.0, 8.99, 17.14], [-2.25, 2.25, 17.14], [-2.24, 2.26, 20.3], [-0.0, 9.04, 20.26], [0.14, 8.96, 23.37], [-2.19, 2.27, 23.43], [-0.37, 8.87, 42.88], [-5.64, 3.14, 42.89], [1.69, 9.29, 42.1], [-3.67, 3.81, 42.12], [-2.01, 2.34, 42.39], [-1.5, 10.33, 41.99], [-8.26, 12.64, 41.67], [2.79, 7.42, 41.53], [-1.03, 10.42, 39.93], [-3.07, 2.11, 39.94], [2.23, 7.32, 39.53], [0.23, 6.81, 39.31], [0.29, 0.98, 38.8], [-0.38, 4.67, 38.77], [2.64, 9.16, 38.65], [-2.65, 4.33, 38.62], [-0.42, 8.84, 36.63], [-5.6, 3.13, 36.61], [1.85, 9.19, 36.51], [-3.46, 3.96, 36.5], [-2.06, 2.3, 35.89], [-1.55, 10.31, 35.7], [-8.36, 12.58, 35.49], [2.71, 7.42, 35.37], [-1.04, 10.42, 33.69], [-3.11, 2.09, 33.57], [2.19, 7.31, 33.36], [0.18, 6.8, 33.16], [0.29, 0.97, 32.55], [-0.4, 4.69, 32.55], [2.64, 9.13, 32.45], [-2.67, 4.35, 32.42], [-0.43, 8.81, 30.4], [-5.61, 3.14, 30.39], [1.82, 9.23, 30.32], [-3.48, 3.94, 30.3], [-2.06, 2.31, 29.61], [-1.52, 10.32, 29.48], [-8.46, 12.6, 29.29], [2.61, 7.42, 29.16], [-0.99, 10.41, 27.45], [-3.07, 2.11, 27.21], [2.34, 7.24, 27.1], [0.29, 6.81, 26.58], [0.13, 0.82, 26.91], [-0.59, 4.82, 26.86], [2.68, 9.07, 26.16], [-2.7, 4.43, 26.19], [-6.36, 7.37, 42.88], [-7.14, 10.64, 42.89], [-4.31, 7.79, 42.1], [-5.17, 11.3, 42.12], [-3.51, 9.83, 42.39], [-7.49, 8.83, 41.99], [-0.77, 6.65, 41.67], [-3.21, 5.92, 41.53], [-7.03, 8.93, 39.93], [-4.57, 9.6, 39.94], [-3.76, 5.82, 39.53], [-5.76, 5.31, 39.31], [-1.21, 8.47, 38.8], [-6.38, 3.18, 38.77], [-3.36, 7.66, 38.65], [-4.15, 11.83, 38.62], [-6.42, 7.35, 36.63], [-7.1, 10.63, 36.61], [-4.15, 7.69, 36.51], [-4.95, 11.46, 36.5], [-3.56, 9.8, 35.89], [-7.55, 8.81, 35.7], [-0.86, 6.59, 35.49], [-3.29, 5.92, 35.37], [-7.03, 8.92, 33.69], [-4.61, 9.59, 33.57], [-3.8, 5.81, 33.36], [-5.81, 5.3, 33.16], [-1.21, 8.46, 32.55], [-6.4, 3.19, 32.55], [-3.36, 7.63, 32.45], [-4.17, 11.85, 32.42], [-6.41, 7.36, 30.4], [-7.15, 10.64, 30.35], [-4.15, 7.68, 30.3], [-5.01, 11.39, 30.3], [-3.52, 9.8, 29.73], [-7.53, 8.8, 29.41], [-0.76, 6.62, 29.04], [-3.22, 5.92, 29.21], [-7.01, 8.86, 27.37], [-4.71, 9.84, 27.47], [-3.8, 5.86, 27.21], [-5.76, 5.21, 26.95], [-1.36, 8.26, 26.89], [-6.37, 3.14, 26.18], [-3.5, 7.76, 26.45], [-8.65, 2.98, 26.29], [-12.36, 5.87, 42.88], [0.35, 4.64, 42.89], [-10.3, 6.29, 42.1], [2.32, 5.31, 42.12], [-9.51, 8.33, 42.39], [0.0, 2.83, 41.99], [-6.77, 5.15, 41.67], [-9.2, 4.42, 41.53], [0.46, 2.93, 39.93], [-10.56, 8.11, 39.94], [-9.76, 4.32, 39.53], [-7.26, 12.8, 39.31], [-7.2, 6.97, 38.8], [-7.88, 10.67, 38.77], [-9.35, 6.16, 38.65], [-10.14, 10.33, 38.62], [-12.41, 5.85, 36.63], [0.39, 4.63, 36.61], [-10.14, 6.19, 36.51], [2.54, 5.46, 36.5], [-9.56, 8.3, 35.89], [-0.05, 2.81, 35.7], [-6.86, 5.09, 35.49], [-9.28, 4.42, 35.37], [0.46, 2.92, 33.69], [-10.6, 8.09, 33.57], [-9.8, 4.31, 33.36], [-7.31, 12.8, 33.16], [-7.21, 6.96, 32.55], [-7.9, 10.68, 32.55], [-9.36, 6.13, 32.45], [-10.16, 10.35, 32.42], [-12.43, 5.87, 30.43], [0.35, 4.67, 30.38], [-10.19, 6.23, 30.33], [2.51, 5.44, 30.29], [-9.53, 8.31, 29.7], [-0.06, 2.83, 29.5], [-6.84, 5.14, 29.25], [-9.25, 4.43, 29.33], [0.49, 2.95, 27.48], [-10.59, 8.06, 27.37], [-9.74, 4.38, 27.33], [-7.25, 12.81, 27.05], [-7.18, 6.86, 26.25], [-7.65, 10.74, 26.13], [-9.34, 6.11, 26.35], [-9.91, 10.28, 26.41]], "largest_force_eV_per_A": 0.019}, "run_times": ["structure search with the learned potential PET-MAD and D3 (228 atoms): 317 s on 16 vCPUs (AMD EPYC).", "r²SCAN+rVV10 potentials and edges of a bulk crystal in our DFT code, 2 runs (2 to 16 atoms): 4 to 9 s each on 16 vCPUs (AMD EPYC).", "HSE06 band edges of a bulk crystal in our DFT code, 2 runs (2 to 16 atoms): 4 to 15 s each on 16 vCPUs (AMD EPYC).", "r²SCAN+rVV10 relaxation of a slab in our DFT code, 3 runs (84 to 228 atoms): 138 to 2,175 s each on 16 vCPUs (Intel Xeon).", "r²SCAN+rVV10 single point of a slab in our DFT code, 3 runs (84 to 228 atoms): 97 to 571 s each on 16 vCPUs (Intel Xeon)."]}